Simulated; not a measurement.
{"property": "segregation of a dopant, solute or vacancy to a planar fault", "host": "Ta", "host_structure": "bcc", "fault": "coherent twin boundary on (1 1 2)", "guest": "Re on a site of Ta", "series": ["Guests on sites of Ta at the coherent twin boundary on (1 1 2) in bcc Ta"], "definition": "A segregation energy is that of the cell with the guest at a site, less that with it at the reference, 8.8 Å from the fault's middle. A negative one means that the fault binds the guest. The crystal is mirrored across the boundary. As the clean fault relaxed, its two sides moved 0.5 Å sideways from the ideal structure's.", "method": "r²SCAN, with plane waves and PAW, in a fixed periodic cell of 156 sites, in which the faults lie 18 Å apart and the guest 9.3 Å from its images. The learned potential PET-MAD, which knows no charge, relaxed 15 starts, with the guest or its neighbours pushed off each site. r²SCAN relaxed every atom, from each ideal site, keeping each start's symmetry, with each grain's centre held sideways. The plane waves faded out smoothly about a cutoff of 420 eV, with Gaussian smearing of 0.2 eV, and energies are taken to zero width. It was relaxed on 4×4×1 k-points, and its energy is on 7×6×2 (generalised). The DFT code's search for lower electronic states ran on each final structure, on the coarser mesh, and included magnetic ones. PBEsol and RPBE repeated the main sites as single points on r²SCAN's structures, at 330 and 330 eV. The structures were scaled by 0.993 for PBEsol and 1.010 for RPBE, which brings the pure host to that functional's own volume. There is no spin–orbit coupling, and no vibration or temperature. Neighbours are listed out to 3.49 Å, or to 1.22 times the nearest one's distance if that is more.", "known_errors": "These segregation energies haven't been checked against measurements. Wider or longer cells, or denser k-meshes, moved the energies of ten substitutional solutes in nonmagnetic elemental metals by 0.005 eV (5%) on average, and at most by 0.02. Larger cells weren't tried in compounds. A search with three times the starts and no symmetry changed one of 13 cases drawn at random, none of them an interstitial, by over 0.01 eV. That was Ni in TiN, by 0.06, which can leave its site in several directions. A metal's expansion is an estimate, corrected by the finer mesh's stress and a guessed stiffness, and can differ by 0.05 Å from its relaxed structure's.", "segregation_energy_on_the_site_nearest_the_fault's_middle_eV": {"r2SCAN": 0.351, "PBEsol": 0.283, "RPBE": 0.305}, "agreement": "The methods agree on the sign. They span 0.068, or 22% of their mean size.", "lowest_site_near_the_fault": {"height_ang": -2.08, "segregation_energy_eV": {"r2SCAN": 0.074, "PBEsol": 0.069, "RPBE": 0.06}}, "sites": [{"height_ang": -0.67, "segregation_energy_eV": {"r2SCAN": 0.351, "PBEsol": 0.283, "RPBE": 0.305}, "r2SCAN": {"without_the_guest": {"neighbours_ang": "1 Ta at 2.810, 2 Ta at 2.856, 2 Ta at 2.862, 1 Ta at 2.909, 4 Ta at 3.054, 1 Ta at 3.258, 2 Ta at 3.385", "bader_charge_e": 0.02}, "neighbours_ang": "1 Ta at 2.734, 1 Ta at 2.775, 1 Ta at 2.781, 2 Ta at 2.791, 1 Ta at 2.804, 2 Ta at 3.044, 2 Ta at 3.093, 1 Ta at 3.255, 2 Ta at 3.380", "move_off_the_site_ang": 0.06, "bader_charge_e": -1.51, "segregation_on_the_coarser_mesh_eV": 0.364}}, {"height_ang": -2.08, "segregation_energy_eV": {"r2SCAN": 0.074, "PBEsol": 0.069, "RPBE": 0.06}, "r2SCAN": {"without_the_guest": {"neighbours_ang": "1 Ta at 2.810, 1 Ta at 2.824, 2 Ta at 2.843, 2 Ta at 2.856, 2 Ta at 2.862, 1 Ta at 3.281, 2 Ta at 3.289, 2 Ta at 3.385", "bader_charge_e": -0.04}, "neighbours_ang": "2 Ta at 2.752, 1 Ta at 2.783, 2 Ta at 2.790, 3 Ta at 2.799, 1 Ta at 3.313, 2 Ta at 3.318, 2 Ta at 3.407", "move_off_the_site_ang": 0.01, "bader_charge_e": -1.57, "segregation_on_the_coarser_mesh_eV": 0.08}}, {"height_ang": -3.38, "segregation_energy_eV": {"r2SCAN": 0.086}, "r2SCAN": {"without_the_guest": {"neighbours_ang": "2 Ta at 2.843, 3 Ta at 2.862, 2 Ta at 2.868, 1 Ta at 2.909, 1 Ta at 3.258, 2 Ta at 3.289, 2 Ta at 3.301, 1 Ta at 3.318", "bader_charge_e": 0.02}, "neighbours_ang": "1 Ta at 2.772, 2 Ta at 2.789, 1 Ta at 2.798, 3 Ta at 2.804, 1 Ta at 2.833, 1 Ta at 3.289, 2 Ta at 3.320, 2 Ta at 3.326, 1 Ta at 3.332", "move_off_the_site_ang": 0.01, "bader_charge_e": -1.54, "segregation_on_the_coarser_mesh_eV": 0.091}}, {"height_ang": -7.44, "segregation_energy_eV": {"r2SCAN": -0.002}, "r2SCAN": {"without_the_guest": {"neighbours_ang": "7 Ta at 2.862, 1 Ta at 2.866, 3 Ta at 3.302, 3 Ta at 3.309", "bader_charge_e": 0.0}, "neighbours_ang": "1 Ta at 2.785, 4 Ta at 2.792, 3 Ta at 2.797, 1 Ta at 3.322, 1 Ta at 3.329, 4 Ta at 3.341", "move_off_the_site_ang": 0.0, "bader_charge_e": -1.56, "segregation_on_the_coarser_mesh_eV": -0.001}}, {"height_ang": -8.79, "role": "the reference", "stands_at_eV": 0.0, "r2SCAN": {"without_the_guest": {"neighbours_ang": "8 Ta at 2.862, 6 Ta at 3.307", "bader_charge_e": 0.0}, "neighbours_ang": "2 Ta at 2.789, 6 Ta at 2.796, 2 Ta at 3.326, 4 Ta at 3.341", "move_off_the_site_ang": 0.0, "bader_charge_e": -1.56}}], "relaxation_volume_at_the_reference_from_the_cell's_pressure_r2SCAN_ang3": -4.2, "clean_fault_r2SCAN": {"energy_mJ_per_m2": 255, "expansion_along_the_normal_ang": 0.04, "volume_for_each_site_ang3": 18.09}, "perfect_crystal_r2SCAN": {"space_group": "Im-3m (229)", "unstrained_cell_to_which_the_indices_refer": {"a_ang": 3.305, "b_ang": 3.305, "c_ang": 3.305, "alpha": 90.0, "beta": 90.0, "gamma": 90.0}, "bulk_modulus_at_fixed_shape_and_sites_GPa": 200}, "structures_r2SCAN": {"about": "The atoms are those nearest the guest, in Å from it, with z along the fault's normal.", "cell_ang": [[0.0, -9.348, 0.0], [8.587, 4.674, 0.0], [0.0, 0.0, 35.15]], "at_a_height_of_-0.67_ang": ["Re 0.000 0.000 0.000", "Ta -2.733 0.000 0.046", "Ta 2.775 0.000 0.032", "Ta -0.531 0.000 2.729", "Ta 0.859 -2.303 -1.323", "Ta 0.859 2.303 -1.323", "Ta -1.013 0.000 -2.615", "Ta -1.388 2.337 1.370", "Ta -1.388 -2.337 1.370", "Ta 1.459 -2.338 1.403", "Ta 1.459 2.338 1.403", "Ta 1.847 0.000 -2.679", "Ta -1.992 2.365 -1.364", "Ta -1.992 -2.365 -1.364", "Ta 2.319 0.000 2.807", "Ta -3.393 0.000 2.780", "Ta 3.732 -2.325 -1.342", "Ta 3.732 2.325 -1.342", "Ta -0.056 -2.336 -3.995", "Ta -0.056 2.336 -3.995", "Ta 0.028 4.674 0.063", "Ta -3.885 0.000 -2.646", "Ta 0.405 -2.334 4.087", "Ta 0.405 2.334 4.087", "Ta -4.259 2.341 1.388", "Ta -4.259 -2.341 1.388"], "at_the_reference": ["Re 0.000 0.000 0.000", "Ta 0.938 0.000 2.626", "Ta -0.938 0.000 -2.626", "Ta 0.926 -2.285 -1.316", "Ta -0.926 2.285 1.316", "Ta 0.926 2.285 -1.316", "Ta -0.926 -2.285 1.316", "Ta 2.797 0.000 -0.004", "Ta -2.797 0.000 0.004", "Ta 1.913 0.000 -2.721", "Ta -1.913 0.000 2.721", "Ta 1.934 -2.363 1.356", "Ta -1.934 2.363 -1.356", "Ta 1.934 2.363 1.356", "Ta -1.934 -2.363 -1.356", "Ta 0.001 -2.334 4.028", "Ta -0.001 -2.334 -4.028", "Ta 0.001 2.334 4.028", "Ta -0.001 2.334 -4.028", "Ta -3.799 2.339 1.342", "Ta 3.799 -2.339 -1.342", "Ta -3.799 -2.339 1.342", "Ta 3.799 2.339 -1.342", "Ta 3.815 0.000 2.685", "Ta -3.815 0.000 -2.685", "Ta 0.000 -4.674 0.000"]}, "run_times": ["r²SCAN relaxation of the perfect crystal, in the DFT code (1 atoms): 18 s on 8 vCPUs (AMD EPYC).", "a search of a boundary's structures on the learned potential PET-MAD (26 atoms): 58 s on 16 vCPUs (AMD EPYC).", "r²SCAN relaxation of a fault, with single points of it and of the perfect crystal, in the DFT code, in which at least one calculation stopped for want of memory (26 atoms): 2,275 s on 16 vCPUs (AMD EPYC).", "a search of a guest's sites and forms on the learned potential PET-MAD (156 atoms): 27 s on 16 vCPUs (Intel Xeon).", "r²SCAN runs of the wide cell without a guest, in the DFT code, 2 runs (156 atoms): 629 to 1,662 s each on 16 vCPUs (AMD EPYC, Intel Xeon).", "r²SCAN relaxation and single point of a guest at one site, in the DFT code, 5 runs (156 atoms): 1,829 to 5,120 s each on 32 vCPUs (AMD EPYC, AMD EPYC 9755, Intel Xeon).", "PBEsol search for the perfect crystal's volume, in the DFT code (1 atoms): 7 s on 8 vCPUs (AMD EPYC).", "PBEsol single points on r²SCAN's structures, in the DFT code, 3 runs (156 atoms): 2,922 to 5,287 s each on 16 vCPUs (AMD EPYC 9755, Intel Xeon).", "RPBE search for the perfect crystal's volume, in the DFT code (1 atoms): 6 s on 8 vCPUs (AMD EPYC).", "RPBE single points on r²SCAN's structures, in the DFT code, 3 runs (156 atoms): 2,210 to 2,960 s each on 16 vCPUs (AMD EPYC 9755, Intel Xeon 6975P-C)."]}